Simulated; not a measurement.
{"material": "I4/mmm Mn₂Au(001) on P-1 HfZrO₄(001) [baddeleyite (001)]", "family": "metals on semiconductors and insulators", "design": {"substrate": "HfZrO4", "film": "Mn2Au", "fit": 1}, "method": "One abrupt interface between two stoichiometric slabs in vacuum, at 0 K, with the film strained to the substrate. Indices are on the axes of each space group's standard setting. Each crystal was relaxed beforehand in r²SCAN+rVV10 in VASP. The learned potential PET-MAD ranked its faces and endings, and with D3 chose the arrangement, and but for magnetic metals and some other magnets set the film's thinning and inner displacements and each slab's far face, which DFT holds as they are. r²SCAN+rVV10 in our DFT code (PAW, 480 eV, dipole correction) relaxed up to 6 Å on each side of the interface, and the same atoms of each slab alone, for up to three pairs of endings. The values are those of the pair with the highest work of separation less the cost of its two cuts, which is the potential's less what the bare slabs gain in DFT. Band edges are those of the unstrained bulk crystals in HSE06, plus any spin–orbit shift from r²SCAN in VASP, lined up by the atoms' potentials in each slab's middle, and followed to the interface along any field there.", "check_against_measurements": {"summary": "The barriers were compared with published measurements on 249 pairs, whatever face was measured and with a pair's two barriers related by its measured gap, and were 0.45 eV off for electrons and 0.53 for holes (root mean square), with the largest misses on wide gaps. Their differences between two substrates under one metal beat predicting none, though for electrons only narrowly without the gaps of over 5 eV, but those between two metals on one substrate didn't: they were 0.44 eV off against 0.38, though 70% of those measured at 0.2 eV or more had the right sign. The works were compared with those of 62 pairs, mostly from liquid drops on ceramics or glass and then raised by 28% (the median by which the solid metals' calculated surface energies exceed their liquids' measured surface tensions), and were 0.76 J/m² too high on average, most of all on nitrides, SiC and diamond, and their differences were worse than predicting none (1.04 against 0.54 J/m²). The dipole is unchecked. Where two metals' barriers were calculated to differ by 0.65 eV or more, the measured difference was typically a third of that, so a ranking of metals is the calculation's, and may not hold in real contacts. The 25 electron barriers that were calculated at 0.6 eV or less, with 1.5 eV or more for holes, were 0.5 eV too low on average. About a fifth of the library was added after this comparison: most of its magnets, ordered alloys and semimetals, every crystal of over 24 atoms, and those with Pr, Nd or a noble gas. Eleven electron barriers with those metals, seven of them Cr's, were then 0.77 eV off, or 0.43 without Cr on BN, which was 2.2 eV too low. Three more were stopped unfinished.", "properties": {"electron barrier": {"bar": "missed, with an error in a change of substrate of 0.63 eV, against a bar of 0.40 and 1.31 for predicting no change", "least_change_taken_as_resolved": "0.65 eV"}, "hole barrier": {"bar": "missed, with an error in a change of substrate of 0.80 eV, against a bar of 0.40 and 1.71 for predicting no change", "least_change_taken_as_resolved": "0.8 eV"}}, "failed": {"a barrier's change between two metals on one substrate": "an error of 0.44 eV, against a bar of 0.40 and 0.38 for predicting no change", "work of separation": "an error in a change of 1.04 J/m², against a bar of 0.45 and 0.54 for predicting no change"}}, "known_limit": "Against measurements of liquid metals on crystals with a gap, this method's works of separation did worse than predicting no change. They are those of ideal, clean faces, and can be many times the measured ones, above all on diamond, SiC and nitrides.", "warnings": ["r²SCAN often makes a magnetic metal's moments too large, as it may Mn₂Au's.", "HfZrO₄ is a small ordered cell, which stands for a crystal whose mixed atoms are usually disordered. Its gap and band edges may differ from a random one's by a few tenths of an eV.", "Nothing tests how far the two crystals would react in time, or whether this interface could be grown. Other faces, endings or oxygen contents can give very different values."], "caution": "Some of these results are doubtful; see the notes after them.", "substrate": {"formula": "HfZrO4", "space_group": "P-1", "lattice_lengths_A": [5.118, 5.194, 5.295], "face": "(001)", "cells_in_the_ending": 1, "outer_planes_before_relaxing": "O, HfO at 0.8 Å, ZrO at 1.5 Å, O₂ at 2.5 Å (the cut goes through a plane of O₂, and leaves it partly filled, with O)", "on_the_relaxed_bare_face": "each element's outermost atom lies at a depth of 0.0 Å for O, 0.9 Å for Hf and 1.1 Å for Zr", "hse06_gap_eV": 5.37, "r2scan_rvv10_gap_without_spin_orbit_coupling_eV": 4.29, "spin_orbit_coupling_included": true, "bare_ionisation_energy_eV": 8.36, "bare_electron_affinity_eV": 2.99}, "film": {"formula": "Mn2Au", "space_group": "I4/mmm", "lattice_lengths_A": [3.306, 3.306, 8.453], "face": "(001)", "cells_in_the_ending": 1, "outer_planes_before_relaxing": "Mn, Mn at 1.4 Å, Au at 2.8 Å", "on_the_relaxed_bare_face": "each element's outermost atom lies at a depth of 0.0 Å for Mn and 2.8 Å for Au", "space_group_note": "The group is that without the spins. The cell was relaxed in a magnetic order of lower symmetry.", "note": "The lattice lengths are the unstrained crystal's, and the bare levels the strained film's.", "bare_work_function_eV": 3.93}, "fit": "5 cells of Mn₂Au(001) on 2 of HfZrO₄(001), with [120] along [1-10], in 53.2 Å² and 141 atoms; the film is strained by −0.6% and −2.1% in the plane and +1.5% along its normal", "values": {"electron_barrier_eV": 1.06, "hole_barrier_eV": 4.3, "work_of_separation_J_per_m2": 1.46, "shortest_distance_across_A": 1.86, "interface_dipole_eV": -0.12}, "standard_errors": {}, "definitions": {"electron_barrier_eV": "The substrate's conduction edge less the Fermi level.", "hole_barrier_eV": "The Fermi level less the substrate's valence edge.", "work_of_separation_J_per_m2": "The energy to part the interface into two relaxed slabs, with the film still strained.", "shortest_distance_across_A": "The shortest distance between an atom of the substrate and one of the film.", "interface_dipole_eV": "How far joining raises the film's levels against the substrate's, from where a common vacuum level puts them."}, "search": ["the learned potential PET-MAD, with D3's dispersion, relaxed 32 placings of 4 pairs of endings, and has a work of separation of 2.89 J/m² for this one", "HfZrO₄ ends, before relaxing and in one cell of its face, in O, HfO at 0.8 Å, ZrO at 1.5 Å, O₂ at 2.5 Å (the cut goes through a plane of O₂, and leaves it partly filled, with O)", "Mn₂Au ends, before relaxing and in one cell of its face, in Mn, Mn at 1.4 Å, Au at 2.8 Å", "HfZrO₄'s indices are on its ordered cell's axes, and its (001) is the (001) face of its parent baddeleyite", "the potential has no spin, and was given V in place of Mn", "in the search, magnetic Mn₂Au kept its bulk's structure throughout"], "other_endings": ["in the same DFT with HfZrO₄ ending in O, ZrO at 0.8 Å, HfO at 1.6 Å, O₂ at 2.5 Å (the cut goes through a plane of O₂, and leaves it partly filled, with O), which ranks 0.07 J/m² behind: electron barrier 0.82 eV, hole barrier 4.55 eV, dipole +0.19 eV and work of separation 1.33 J/m², with a bare ionisation energy of 8.30 eV for HfZrO₄ and Mn–O nearest across (its joined cell's furthest atom, of O, moved 1.09 Å)"], "bonding": "shortest distance across 1.86 Å (Mn–O, the film's atom first); contacts within 1.17 times their covalent radii and 0.7 Å of both atoms' shortest: Mn–O 9.4 per nm² at 1.86–2.13 Å", "magnetism": ["bulk Mn₂Au is antiferromagnetic, with 4.0 µB on Mn, which came lowest from 8 collinear starts in VASP's r²SCAN before it was relaxed, by 216 meV for each magnetic atom; longer and non-collinear orders weren't tried, and the real crystal's may differ", "in our DFT code's spheres, which differ from VASP's, its magnetic atoms nearest the interface have 3.1 to 3.7 µB on Mn, against 4.2 µB on Mn at the bare face; inside the slab they have 3.9 µB on Mn", "Mn₂Au's cells are counted as magnetic ones, and its slab's moments needn't cancel", "with spins started as in the bulk, the joined cell has −1.1 µB, and its parts 1.4"], "moments_of_the_structures_atoms_bohr_magnetons": [-0.0, -0.0, 0.0, -0.0, 0.0, 0.0, 0.0, 0.0, -0.0, -0.0, 0.0, 0.0, 0.0, -0.0, -0.0, -0.0, 0.0, 0.0, 0.0, -0.0, -0.0, 0.0, 0.0, 0.0, 0.0, 0.0, -0.0, -0.0, 0.0, 0.0, 0.0, -0.0, -0.0, 0.0, -0.0, -0.0, 0.0, 0.0, -0.0, 0.0, -0.0, 0.0, 0.01, 0.01, -0.1, 0.01, 0.04, 0.02, -0.0, -0.0, 0.0, 0.0, 0.0, 0.0, 0.0, -0.0, -0.0, -0.0, 0.0, 0.0, 0.0, -0.0, -0.0, -0.0, 0.0, 0.0, 0.0, 0.0, -0.0, -0.0, 0.0, -0.0, -0.0, 0.0, -0.0, 0.0, 0.0, -0.0, 0.0, 0.0, -0.0, 0.0, 0.0, -0.0, 0.0, 0.0, -0.0, 0.0, 0.0, 0.0, 0.0, 0.02, 0.02, 0.01, 0.02, 0.04, -0.08, -3.99, 3.96, -0.0, -3.91, 3.9, 0.0, -3.92, 3.25, -0.08, -3.99, 3.96, -0.0, -3.9, 3.92, -0.01, -3.89, 3.08, -0.08, -3.99, 3.96, -0.0, -3.89, 3.88, -0.0, -3.92, 3.14, -0.08, -3.99, 3.96, -0.0, -3.92, 3.89, 0.02, -3.9, 3.66, -0.08, -3.99, 3.96, -0.0, -3.89, 3.89, -0.0, -3.86, 3.64], "structure": {"cell_A": [[-5.106, 5.194, 0.0], [-5.131, -5.194, 0.0], [0.0, 0.0, 48.0]], "symbols": "O O Hf Zr O O O O Zr Hf O O O O Hf Zr O O O O Zr Hf O O O O Hf Zr O O O O Zr Hf O O O O Hf Zr O O O O Zr Hf O O O O Hf Zr O O O O Zr Hf O O O O Hf Zr O O O O Zr Hf O O O O Hf Zr O O O O Zr Hf O O O O Hf Zr O O O O Zr Hf O O Au Mn Mn Au Mn Mn Au Mn Mn Au Mn Mn Au Mn Mn Au Mn Mn Au Mn Mn Au Mn Mn Au Mn Mn Au Mn Mn Au Mn Mn Au Mn Mn Au Mn Mn Au Mn Mn Au Mn Mn", "substrate_atoms": 96, "positions_from_the_learned_potential_A": [[-7.01, -1.06, 7.4], [-4.65, 1.61, 7.72], [-3.11, 2.87, 8.32], [-0.74, 0.22, 8.52], [-4.35, 4.18, 9.06], [-2.31, 1.34, 9.46], [-7.09, -1.35, 9.98], [-5.14, -4.22, 10.5], [-8.57, -0.19, 10.89], [-6.32, -2.78, 11.27], [-4.64, 3.55, 11.64], [-2.76, 1.33, 12.22], [-7.43, -1.22, 12.54], [-5.58, -3.42, 13.21], [-3.84, 2.84, 13.49], [-1.63, 0.25, 13.92], [-5.01, 4.36, 14.19], [-3.21, 1.38, 14.9], [-7.83, -1.32, 15.12], [-0.9, 0.89, 15.83], [-9.41, -0.19, 16.11], [-7.2, -2.78, 16.53], [-5.47, -1.71, 16.81], [-3.63, 1.3, 17.51], [-8.27, -1.25, 17.73], [-6.44, -3.44, 18.43], [-4.7, 2.83, 18.71], [-2.49, 0.24, 19.14], [-5.88, -0.85, 19.41], [-4.07, 1.37, 20.13], [-8.69, -1.33, 20.34], [-1.76, 0.88, 21.05], [-5.15, -0.21, 21.33], [-2.93, 2.4, 21.76], [-6.34, -1.72, 22.04], [-4.46, 1.29, 22.69], [-3.99, 3.95, 22.99], [-2.16, 1.7, 23.68], [-5.61, -2.34, 23.95], [-3.34, 0.17, 24.33], [-7.0, -1.17, 25.06], [-4.9, 1.26, 25.12], [-4.42, 3.86, 25.62], [-2.39, 0.99, 26.54], [-5.89, 0.25, 26.61], [-2.96, 2.88, 26.78], [-6.12, -1.76, 27.45], [-5.13, -4.46, 27.92], [-1.89, -1.06, 7.4], [-4.66, -3.58, 7.72], [-3.13, -2.33, 8.32], [-5.86, 0.22, 8.52], [-4.36, -1.02, 9.06], [-7.43, 1.34, 9.46], [-1.97, -1.35, 9.98], [-5.13, 0.97, 10.5], [-3.46, -0.19, 10.89], [-6.31, 2.41, 11.27], [-4.65, -1.65, 11.64], [-7.88, 1.33, 12.22], [-2.31, -1.22, 12.54], [-5.57, 1.77, 13.21], [-3.85, -2.35, 13.49], [-6.75, 0.25, 13.92], [-5.02, -0.84, 14.19], [-8.33, 1.38, 14.9], [-2.71, -1.32, 15.12], [-6.02, 0.89, 15.83], [-4.29, -0.19, 16.11], [-7.19, 2.41, 16.53], [-5.46, 3.48, 16.81], [-8.75, 1.3, 17.51], [-3.15, -1.25, 17.73], [-6.43, 1.76, 18.43], [-4.72, -2.37, 18.71], [-7.61, 0.24, 19.14], [-5.87, 4.34, 19.41], [-4.09, -3.83, 20.13], [-3.58, -1.33, 20.34], [-6.88, 0.88, 21.05], [-5.14, 4.99, 21.33], [-2.95, -2.79, 21.76], [-6.32, 3.47, 22.04], [-4.51, -3.89, 22.76], [-4.01, -1.26, 22.98], [-7.24, 1.64, 23.69], [-5.54, 2.8, 23.9], [-8.53, 0.24, 24.41], [-1.68, -1.0, 24.78], [-4.99, -3.84, 25.28], [-4.47, -1.25, 25.56], [-7.83, 0.84, 26.45], [-1.0, -0.61, 26.73], [-4.23, -2.84, 26.95], [-2.47, -1.87, 27.38], [-4.86, 2.1, 27.42], [-5.75, -0.99, 40.6], [-7.8, -2.03, 39.16], [-5.75, -0.99, 37.76], [-7.8, -2.03, 36.31], [-5.75, -0.99, 34.87], [-3.7, 0.05, 33.47], [-5.75, -0.99, 32.02], [-7.8, -2.03, 30.58], [-5.75, -0.99, 29.18], [-4.72, 2.13, 40.6], [-6.77, 1.09, 39.16], [-4.72, 2.13, 37.76], [-6.77, 1.09, 36.31], [-4.72, 2.13, 34.87], [-7.8, -2.03, 33.47], [-4.72, 2.13, 32.02], [-6.77, 1.09, 30.58], [-4.72, 2.13, 29.18], [-2.68, -2.03, 40.6], [-4.73, -3.07, 39.16], [-2.68, -2.03, 37.76], [-4.73, -3.07, 36.31], [-2.68, -2.03, 34.87], [-5.74, 4.21, 33.47], [-2.68, -2.03, 32.02], [-4.73, -3.07, 30.58], [-2.68, -2.03, 29.18], [-1.65, 1.09, 40.6], [-3.7, 0.05, 39.16], [-1.65, 1.09, 37.76], [-3.7, 0.05, 36.31], [-1.65, 1.09, 34.87], [-4.73, -3.07, 33.47], [-1.65, 1.09, 32.02], [-3.7, 0.05, 30.58], [-1.65, 1.09, 29.18], [-8.82, 0.05, 40.6], [-5.74, 4.21, 39.16], [-8.82, 0.05, 37.76], [-5.74, 4.21, 36.31], [-8.82, 0.05, 34.87], [-6.77, 1.09, 33.47], [-8.82, 0.05, 32.02], [-5.74, 4.21, 30.58], [-8.82, 0.05, 29.18]], "relaxed_positions_A": [[-7.01, -1.06, 7.4], [-4.65, 1.61, 7.72], [-3.11, 2.87, 8.32], [-0.74, 0.22, 8.52], [-4.35, 4.18, 9.06], [-2.31, 1.34, 9.46], [-7.09, -1.35, 9.98], [-5.14, -4.22, 10.5], [-8.57, -0.19, 10.89], [-6.32, -2.78, 11.27], [-4.64, 3.55, 11.64], [-2.76, 1.33, 12.22], [-7.43, -1.22, 12.54], [-5.58, -3.42, 13.21], [-3.84, 2.84, 13.49], [-1.63, 0.25, 13.92], [-5.01, 4.36, 14.19], [-3.21, 1.38, 14.9], [-7.83, -1.32, 15.12], [-0.9, 0.89, 15.83], [-9.41, -0.19, 16.11], [-7.2, -2.78, 16.53], [-5.47, -1.71, 16.81], [-3.63, 1.3, 17.51], [-8.27, -1.25, 17.73], [-6.44, -3.44, 18.43], [-4.7, 2.83, 18.71], [-2.49, 0.24, 19.14], [-5.88, -0.85, 19.41], [-4.07, 1.37, 20.13], [-8.69, -1.33, 20.34], [-1.76, 0.88, 21.05], [-5.15, -0.21, 21.33], [-2.93, 2.4, 21.76], [-6.34, -1.72, 22.04], [-4.46, 1.28, 22.66], [-4.0, 3.93, 23.0], [-2.14, 1.69, 23.63], [-5.62, -2.35, 23.98], [-3.34, 0.2, 24.34], [-7.0, -1.17, 25.04], [-4.94, 1.24, 25.09], [-4.42, 3.87, 25.71], [-2.45, 0.97, 26.27], [-5.87, 0.22, 26.67], [-3.01, 2.78, 26.85], [-6.13, -1.83, 27.45], [-5.14, -4.44, 27.89], [-1.89, -1.06, 7.4], [-4.66, -3.58, 7.72], [-3.13, -2.33, 8.32], [-5.86, 0.22, 8.52], [-4.36, -1.02, 9.06], [-7.43, 1.34, 9.46], [-1.97, -1.35, 9.98], [-5.13, 0.97, 10.5], [-3.46, -0.19, 10.89], [-6.31, 2.41, 11.27], [-4.65, -1.65, 11.64], [-7.88, 1.33, 12.22], [-2.31, -1.22, 12.54], [-5.57, 1.77, 13.21], [-3.85, -2.35, 13.49], [-6.75, 0.25, 13.92], [-5.02, -0.84, 14.19], [-8.33, 1.38, 14.9], [-2.71, -1.32, 15.12], [-6.02, 0.89, 15.83], [-4.29, -0.19, 16.11], [-7.19, 2.41, 16.53], [-5.46, 3.48, 16.81], [-8.75, 1.3, 17.51], [-3.15, -1.25, 17.73], [-6.43, 1.76, 18.43], [-4.72, -2.37, 18.71], [-7.61, 0.24, 19.14], [-5.87, 4.34, 19.41], [-4.09, -3.83, 20.13], [-3.58, -1.33, 20.34], [-6.88, 0.88, 21.05], [-5.14, 4.99, 21.33], [-2.95, -2.79, 21.76], [-6.32, 3.47, 22.04], [-4.51, -3.91, 22.74], [-4.03, -1.27, 22.97], [-7.25, 1.63, 23.63], [-5.55, 2.78, 23.91], [-8.5, 0.24, 24.44], [-1.68, -1.02, 24.74], [-4.96, -3.82, 25.29], [-4.44, -1.24, 25.6], [-7.77, 0.97, 26.37], [-1.06, -0.54, 26.68], [-4.15, -2.81, 26.98], [-2.44, -1.76, 27.47], [-4.81, 1.93, 27.45], [-5.69, -1.06, 40.64], [-7.74, -2.1, 39.19], [-5.69, -1.06, 37.8], [-7.74, -2.1, 36.35], [-5.69, -1.06, 34.9], [-3.64, -0.03, 33.54], [-5.73, -1.06, 32.08], [-7.82, -2.11, 30.55], [-5.76, -1.08, 29.27], [-4.66, 2.06, 40.64], [-6.71, 1.02, 39.19], [-4.66, 2.06, 37.8], [-6.71, 1.02, 36.35], [-4.66, 2.06, 34.9], [-7.76, -2.1, 33.53], [-4.67, 2.01, 32.09], [-6.77, 1.0, 30.6], [-4.72, 1.86, 29.3], [-2.62, -2.1, 40.64], [-4.67, -3.14, 39.19], [-2.62, -2.1, 37.8], [-4.67, -3.14, 36.35], [-2.62, -2.1, 34.9], [-5.66, 4.13, 33.55], [-2.58, -2.09, 32.13], [-4.58, -3.06, 30.67], [-2.51, -1.98, 29.38], [-1.59, 1.02, 40.64], [-3.64, -0.02, 39.19], [-1.59, 1.02, 37.8], [-3.64, -0.02, 36.35], [-1.59, 1.02, 34.9], [-4.66, -3.12, 33.54], [-1.57, 1.04, 32.11], [-3.62, -0.03, 30.64], [-1.49, 1.04, 29.38], [-8.76, -0.02, 40.64], [-5.68, 4.13, 39.19], [-8.76, -0.02, 37.8], [-5.68, 4.13, 36.35], [-8.76, -0.02, 34.9], [-6.71, 1.01, 33.55], [-8.76, -0.01, 32.1], [-5.63, 4.09, 30.7], [-8.85, -0.01, 29.24]], "largest_force_eV_per_A": 0.058}, "notes_on_the_results": {"warnings": ["HfZrO₄'s bare levels, and so the dipole, are those of its partly filled plane, and may be far from a real surface's. So may the line-up, where the crystals hardly bond."]}, "run_times": ["structure search with the learned potential PET-MAD and D3 (141 atoms): 304 s on 16 vCPUs (AMD EPYC).", "r²SCAN+rVV10 potentials and edges of a bulk crystal in our DFT code (12 atoms): 6 s on 16 vCPUs (AMD EPYC).", "HSE06 band edges of a bulk crystal in our DFT code (12 atoms): 9 s on 16 vCPUs (AMD EPYC).", "r²SCAN+rVV10 relaxation of a slab in our DFT code, 5 runs (45 to 141 atoms): 53 to 1,144 s each on 16 vCPUs (AMD EPYC, Intel Xeon).", "r²SCAN+rVV10 single point of a slab in our DFT code, 2 runs (141 atoms): 295 to 315 s each on 60 vCPUs (Intel Xeon).", "r²SCAN+rVV10 single point of a slab in our DFT code, 3 runs (45 to 96 atoms): 35 to 97 s each on 16 vCPUs (AMD EPYC)."]}